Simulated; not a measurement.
{"series": "Diffusion of Cu along the Σ11 (113)[1-10] symmetric tilt boundary of metals", "what_changes": "the host", "about": "These values are gathered from the members' own records, and the series may have further members that aren't given here. A pair of members is compared in the methods that have both. The methods disagree on it if two put it in opposite orders, each by more than any stated margin, and it's otherwise too close to tell if one is within that margin. Signs are counted likewise. A percentage is null where the mean size is within the margin. Agreement between methods doesn't show that they're right.", "quantities": [{"quantity": "activation energy in the easiest direction, in eV", "methods_and_checks": [{"for": ["Al (fcc)", "Mo (bcc)", "Rh (fcc)", "Ir (fcc)"], "about": "r²SCAN forms and saddles in the DFT code, from a learned potential's search, with the other methods as single points on those structures, scaled to their own lattices. They're at 0 K, with one defect in a small periodic cell. Each activation energy counts from the lowest state in its own cell, so a boundary that binds the mover can have a higher one than the crystal and still carry more. H, B, C, N and O were made to travel only as interstitials. This sort missed its lab check, of activation energies in metals. Differences between guests in one metal were off by 0.41 eV, or 148% of their measured size. Differences between metals' self-diffusion were off by 0.50 eV, or 54% of their measured size. Most guests' measurements are of the triple product, which includes segregation, and were compared with the route's top over the guest in the perfect crystal. The median of three of our higher-energy boundaries stood for a polycrystal. Each was taken in its easiest direction, though a real polycrystal needs the harder ones too."}, {"for": ["Co (fcc)"], "about": "Each activation energy counts from the lowest state in its own cell, so a boundary that binds the mover can have a higher one than the crystal and still carry more. H, B, C, N and O were made to travel only as interstitials. This sort missed its lab check, of activation energies in metals. Differences between guests in one metal were off by 0.41 eV, or 148% of their measured size. Differences between metals' self-diffusion were off by 0.50 eV, or 54% of their measured size. Most guests' measurements are of the triple product, which includes segregation, and were compared with the route's top over the guest in the perfect crystal. The median of three of our higher-energy boundaries stood for a polycrystal. Each was taken in its easiest direction, though a real polycrystal needs the harder ones too."}], "members": [{"member": "Al (fcc)", "r²SCAN": 1.07, "PBEsol": 1.05, "RPBE": 0.91}, {"member": "Co (fcc)"}, {"member": "Mo (bcc)", "r²SCAN": 1.47, "PBEsol": 1.43, "RPBE": 1.35}, {"member": "Rh (fcc)", "r²SCAN": 2.42, "PBEsol": 2.68, "RPBE": 2.22}, {"member": "Ir (fcc)", "r²SCAN": 2.72, "PBEsol": 2.98, "RPBE": 2.51}]}, {"quantity": "segregation energy of the lowest state, in eV (negative where it's bound)", "methods_and_checks": [{"for": ["Al (fcc)", "Mo (bcc)", "Rh (fcc)", "Ir (fcc)"], "about": "r²SCAN forms and saddles in the DFT code, from a learned potential's search, with the other methods as single points on those structures, scaled to their own lattices. They're at 0 K, with one defect in a small periodic cell. Each activation energy counts from the lowest state in its own cell, so a boundary that binds the mover can have a higher one than the crystal and still carry more. H, B, C, N and O were made to travel only as interstitials. This sort missed its lab check, of activation energies in metals. Differences between guests in one metal were off by 0.41 eV, or 148% of their measured size. Differences between metals' self-diffusion were off by 0.50 eV, or 54% of their measured size. Most guests' measurements are of the triple product, which includes segregation, and were compared with the route's top over the guest in the perfect crystal. The median of three of our higher-energy boundaries stood for a polycrystal. Each was taken in its easiest direction, though a real polycrystal needs the harder ones too."}, {"for": ["Co (fcc)"], "about": "Each activation energy counts from the lowest state in its own cell, so a boundary that binds the mover can have a higher one than the crystal and still carry more. H, B, C, N and O were made to travel only as interstitials. This sort missed its lab check, of activation energies in metals. Differences between guests in one metal were off by 0.41 eV, or 148% of their measured size. Differences between metals' self-diffusion were off by 0.50 eV, or 54% of their measured size. Most guests' measurements are of the triple product, which includes segregation, and were compared with the route's top over the guest in the perfect crystal. The median of three of our higher-energy boundaries stood for a polycrystal. Each was taken in its easiest direction, though a real polycrystal needs the harder ones too."}], "members": [{"member": "Al (fcc)", "r²SCAN": -0.05, "PBEsol": -0.06, "RPBE": -0.05}, {"member": "Co (fcc)"}, {"member": "Mo (bcc)", "r²SCAN": -1.09, "PBEsol": -0.95, "RPBE": -0.87}, {"member": "Rh (fcc)", "r²SCAN": -0.13, "PBEsol": -0.15, "RPBE": -0.12}, {"member": "Ir (fcc)", "r²SCAN": -0.22, "PBEsol": -0.23, "RPBE": -0.21}]}, {"quantity": "activation energy in the easiest direction less the perfect crystal's, in eV", "methods_and_checks": [{"for": ["Al (fcc)", "Mo (bcc)", "Rh (fcc)", "Ir (fcc)"], "about": "r²SCAN forms and saddles in the DFT code, from a learned potential's search, with the other methods as single points on those structures, scaled to their own lattices. They're at 0 K, with one defect in a small periodic cell. Each activation energy counts from the lowest state in its own cell, so a boundary that binds the mover can have a higher one than the crystal and still carry more. H, B, C, N and O were made to travel only as interstitials. This sort missed its lab check, of activation energies in metals. Differences between guests in one metal were off by 0.41 eV, or 148% of their measured size. Differences between metals' self-diffusion were off by 0.50 eV, or 54% of their measured size. Most guests' measurements are of the triple product, which includes segregation, and were compared with the route's top over the guest in the perfect crystal. The median of three of our higher-energy boundaries stood for a polycrystal. Each was taken in its easiest direction, though a real polycrystal needs the harder ones too."}, {"for": ["Co (fcc)"], "about": "Each activation energy counts from the lowest state in its own cell, so a boundary that binds the mover can have a higher one than the crystal and still carry more. H, B, C, N and O were made to travel only as interstitials. This sort missed its lab check, of activation energies in metals. Differences between guests in one metal were off by 0.41 eV, or 148% of their measured size. Differences between metals' self-diffusion were off by 0.50 eV, or 54% of their measured size. Most guests' measurements are of the triple product, which includes segregation, and were compared with the route's top over the guest in the perfect crystal. The median of three of our higher-energy boundaries stood for a polycrystal. Each was taken in its easiest direction, though a real polycrystal needs the harder ones too."}], "members": [{"member": "Al (fcc)", "r²SCAN": -0.31, "PBEsol": -0.29, "RPBE": -0.23}, {"member": "Co (fcc)"}, {"member": "Mo (bcc)", "r²SCAN": -2.77, "PBEsol": -2.63, "RPBE": -2.45}, {"member": "Rh (fcc)", "r²SCAN": -1.02, "PBEsol": -1.1, "RPBE": -0.99}, {"member": "Ir (fcc)", "r²SCAN": -1.3, "PBEsol": -1.38, "RPBE": -1.3}]}, {"quantity": "activation energy of that mover's dilute flux in the easiest direction less the perfect crystal's, in eV (with the segregation energy counted)", "methods_and_checks": [{"for": ["Al (fcc)", "Mo (bcc)", "Rh (fcc)", "Ir (fcc)"], "about": "r²SCAN forms and saddles in the DFT code, from a learned potential's search, with the other methods as single points on those structures, scaled to their own lattices. They're at 0 K, with one defect in a small periodic cell. Each activation energy counts from the lowest state in its own cell, so a boundary that binds the mover can have a higher one than the crystal and still carry more. H, B, C, N and O were made to travel only as interstitials. This sort missed its lab check, of activation energies in metals. Differences between guests in one metal were off by 0.41 eV, or 148% of their measured size. Differences between metals' self-diffusion were off by 0.50 eV, or 54% of their measured size. Most guests' measurements are of the triple product, which includes segregation, and were compared with the route's top over the guest in the perfect crystal. The median of three of our higher-energy boundaries stood for a polycrystal. Each was taken in its easiest direction, though a real polycrystal needs the harder ones too."}, {"for": ["Co (fcc)"], "about": "Each activation energy counts from the lowest state in its own cell, so a boundary that binds the mover can have a higher one than the crystal and still carry more. H, B, C, N and O were made to travel only as interstitials. This sort missed its lab check, of activation energies in metals. Differences between guests in one metal were off by 0.41 eV, or 148% of their measured size. Differences between metals' self-diffusion were off by 0.50 eV, or 54% of their measured size. Most guests' measurements are of the triple product, which includes segregation, and were compared with the route's top over the guest in the perfect crystal. The median of three of our higher-energy boundaries stood for a polycrystal. Each was taken in its easiest direction, though a real polycrystal needs the harder ones too."}], "members": [{"member": "Al (fcc)", "r²SCAN": -0.36, "PBEsol": -0.35, "RPBE": -0.29}, {"member": "Co (fcc)"}, {"member": "Mo (bcc)", "r²SCAN": -3.85, "PBEsol": -3.57, "RPBE": -3.33}, {"member": "Rh (fcc)", "r²SCAN": -1.15, "PBEsol": -1.25, "RPBE": -1.11}, {"member": "Ir (fcc)", "r²SCAN": -1.53, "PBEsol": -1.61, "RPBE": -1.5}]}]}